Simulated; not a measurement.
{"formula": "Sc11Ag4Al9", "space_group": "Cmmm", "property": "orbital make-up of the electronic states", "method": {"name": "r²SCAN, with Löwdin's projections of the states", "program": "our DFT code", "known_error": "In our tests on 61 crystals, our DFT code and VASP agreed within 0.05 eV on a centre and 1 point on a share nine times in ten, but another choice of orbitals often changes a share by 10 to 60% of itself, and typically moves a centre by 0.1 eV, or by 0.3 for an early metal's d and 0.7 for a metal's p."}, "notes": ["Our DFT code projects the states on free atoms' orbitals, made orthogonal by Löwdin's method, and our own script averages over energy, so counts and shares are approximate.", "A shell's centre is the mean energy of the middle 80% of its filled states, over all its element's atoms, and its marks are the means around their 10% and 90% points. Its count includes its share of the bonds, so a formally empty shell has one too.", "Energies are from the Fermi level, and states are counted down to −12 eV, or −17 for Sc 3d and Al 3p. A shell may have gaps between its marks, so its centre is a mean and needn't be a level. Weight in a distant band can pull a mark far out, and the centre too.", "Densities of states are of both spins, and are converged to about 5%, except beside narrow peaks and in dips. Those at the Fermi level are averaged over about 0.1 eV, so beside a steep edge they take in its tail.", "The rest of the states lies in shells that aren't named, such as most elements' outer s, or in no orbital, as between the atoms. Most metals' empty p shells aren't projected on, so their neighbours' counts and shares take in part of that weight.", "The d shell of Sc is wide enough to take in part of the neighbours' states, so its weight in the filled states and at the Fermi level can be too high."], "values": {"filled_shells": {"Sc 3d": {"electrons_per_atom": 1.9, "centre_eV": -1.8, "lower_mark_eV": -5.2, "upper_mark_eV": -0.3}, "Ag 4d": {"electrons_per_atom": 9.7, "centre_eV": -5.98, "lower_mark_eV": -6.4, "upper_mark_eV": -5.2}, "Al 3p": {"electrons_per_atom": 2.5, "centre_eV": -2.54, "lower_mark_eV": -5.7, "upper_mark_eV": -0.8}}, "states_at_the_fermi_level_per_eV_per_atom": 0.55, "mean_states_per_eV_per_atom_in_ranges_from_the_fermi_level": {"−1.5 to 0 eV": 0.54, "−0.3 to 0 eV": 0.49, "0 to 0.3 eV": 0.58, "0 to 1.5 eV": 0.89}, "shares_at_the_fermi_level_percent": {"Sc 3d": 67, "Al 3p": 16, "Ag 4d": 2, "the rest": 15}, "states_at_the_fermi_level_per_eV_per_atom_of_its_element": {"Sc 3d": 0.81, "Ag 4d": 0.072, "Al 3p": 0.23}}, "structure": {"cell": {"a": 13.602, "b": 20.497, "c": 3.345}, "sites": [["Sc", "2a", 0, 0, 0], ["Sc", "4g", 0.2872, 0, 0], ["Sc", "4i", 0, 0.1607, 0], ["Sc", "4i", 0, 0.3615, 0], ["Sc", "8p", 0.2322, 0.177, 0], ["Ag", "8q", 0.153, 0.3999, 0.5], ["Al", "2c", 0.5, 0, 0.5], ["Al", "8q", 0.1042, 0.2627, 0.5], ["Al", "8q", 0.1388, 0.0731, 0.5]], "relaxed_in": "r²SCAN", "starting_structure": "a guess, made by putting other elements into a known structure and scaling its cell"}, "ground_state": {"method": "r²SCAN", "program": "our DFT code", "energy_above_hull_meV_per_atom": 32, "magnetic_order": "none"}, "notes_on_the_results": {"notes": ["Within 1.5 eV of the Fermi level the density of states, per eV and atom and averaged over about 0.1 eV, is highest (1.34) at +1.35 eV. Within 1.5 eV of the Fermi level it is lowest (0.48) at −0.20 eV."]}, "run_times": {"this_property": ["Our DFT code, r²SCAN single point with density of states (24 atoms, 99 k-points, 720-point k-mesh for the density of states): 36 s on 16 vCPUs (AMD EPYC)."]}}